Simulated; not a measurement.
{"material": "Cmc2₁ SrBi₂Ta₂O₉(100) on P-4m2 AlInP₂(001) [zincblende (100)]", "family": "junctions of semiconductors and insulators", "design": {"substrate": "AlInP2", "film": "SrBi2Ta2O9", "fit": 1}, "method": "One abrupt interface between two stoichiometric slabs in vacuum, at 0 K, with the film strained to the substrate. Indices are on the axes of each space group's standard setting. Each crystal was relaxed beforehand in r²SCAN+rVV10 in VASP. The learned potential PET-MAD ranked its faces and endings, and with D3 chose the arrangement, and but for magnetic metals and some other magnets set the film's thinning and inner displacements and each slab's far face, which DFT holds as they are. r²SCAN+rVV10 in our DFT code (PAW, 480 eV, dipole correction) relaxed up to 6 Å on each side of the interface, and the same atoms of each slab alone, for up to three pairs of endings. The values are those of the pair with the highest work of separation less the cost of its two cuts, which is the potential's less what the bare slabs gain in DFT. Band edges are those of the unstrained bulk crystals in HSE06, plus any spin–orbit shift from r²SCAN in VASP, lined up by the atoms' potentials in each slab's middle, and followed to the interface along any field there.", "check_against_measurements": {"summary": "The valence offsets were compared with published measurements on 103 pairs, whatever face was measured, and the conduction offsets on 40, many of them derived from measured gaps. They were 0.91 and 0.93 eV off (root mean square). Half of the valence offsets were within 0.38 eV, but 19 missed by over 1 eV, and the worst by 3.9 eV. Sorted afterwards, those with a face that is said to be made neutral by a partly filled plane, or with a warning of a field, did no better than predicting no change, and those with a gap of over 6 eV were about 1.2 eV off. The work and the dipole are unchecked. About a fifth of the library was added after this comparison: most of its magnets, ordered alloys and semimetals, every crystal of over 24 atoms, and those with Pr, Nd or a noble gas.", "properties": {"valence offset": {"bar": "missed, with a mean error in a change of 0.92 eV, against a bar of 0.35 and 1.76 for predicting no change", "least_change_taken_as_resolved": "0.95 eV"}, "conduction offset": {"bar": "missed, with a mean error in a change of 0.70 eV, against a bar of 0.35 and 1.42 for predicting no change", "least_change_taken_as_resolved": "0.95 eV"}}}, "warnings": ["Under this face, AlInP₂'s ordered cell has planes with unlike shares of In and Al, where a random alloy's are alike. So its bare levels and the values belong to this ordering and ending, and needn't be the alloy's.", "AlInP₂ is a small ordered cell, which stands for a crystal whose mixed atoms are usually disordered. Its gap and band edges may differ from a random one's by a few tenths of an eV.", "Only those faces of SrBi₂Ta₂O₉ that have small cells were tried, so it may have one of lower energy.", "Nothing tests how far the two crystals would react in time, or whether this interface could be grown. Other faces, endings or oxygen contents can give very different values."], "caution": "Some of these results are doubtful; see the notes after them.", "substrate": {"formula": "AlInP2", "space_group": "P-4m2", "lattice_lengths_A": [4.0, 4.0, 5.688], "face": "(001)", "cells_in_the_ending": 2, "outer_planes_before_relaxing": "In, P₂ at 1.5 Å, Al₂ at 2.8 Å", "on_the_relaxed_bare_face": "each element's outermost atom lies at a depth of 0.0 Å for In, 0.3 Å for P and 1.7 Å for Al", "hse06_gap_eV": 2.19, "r2scan_rvv10_gap_without_spin_orbit_coupling_eV": 1.84, "spin_orbit_coupling_included": true, "bare_ionisation_energy_eV": 5.24, "bare_electron_affinity_eV": 3.06}, "film": {"formula": "SrBi2Ta2O9", "space_group": "Cmc2_1", "lattice_lengths_A": [24.755, 5.533, 5.518], "face": "(100)", "cells_in_the_ending": 1, "outer_planes_before_relaxing": "O₂, Bi₂ at 1.3 Å, O₂ at 2.3 Å (the cut goes through a plane of O₄, and leaves it partly filled, with O₂)", "on_the_relaxed_bare_face": "each element's outermost atom lies at a depth of 0.0 Å for O, 1.1 Å for Bi, 4.2 Å for Ta and 6.2 Å for Sr", "note": "The lattice lengths are the unstrained crystal's, and the bare levels the strained film's.", "hse06_gap_eV": 3.74, "r2scan_rvv10_gap_without_spin_orbit_coupling_eV": 2.9, "spin_orbit_coupling_included": true, "bare_ionisation_energy_eV": 8.66, "bare_electron_affinity_eV": 4.92}, "fit": "1 cell of SrBi₂Ta₂O₉(100) on 2 of AlInP₂(001), with [010] along [110], in 32.0 Å² and 88 atoms; the film is strained by +2.5% and +2.2% in the plane and −1.6% along its normal", "values": {"valence_offset_eV": -2.25, "conduction_offset_eV": -0.7, "work_of_separation_J_per_m2": 1.23, "shortest_distance_across_A": 2.15, "interface_dipole_eV": 1.17, "alignment": "staggered (type II), with the lower conduction edge in SrBi₂Ta₂O₉ and the higher valence edge in AlInP₂"}, "standard_errors": {}, "definitions": {"valence_offset_eV": "The film's valence edge less the substrate's.", "conduction_offset_eV": "The film's conduction edge less the substrate's.", "work_of_separation_J_per_m2": "The energy to part the interface into two relaxed slabs, with the film still strained.", "shortest_distance_across_A": "The shortest distance between an atom of the substrate and one of the film.", "interface_dipole_eV": "How far joining raises the film's levels against the substrate's, from where a common vacuum level puts them."}, "search": ["the learned potential PET-MAD, with D3's dispersion, relaxed 32 placings, and has a work of separation of 1.25 J/m² for this one", "AlInP₂(001) is made neutral by a partly filled outer plane, and ends, before relaxing and in 2 cells of its face, in In, P₂ at 1.5 Å, Al₂ at 2.8 Å", "SrBi₂Ta₂O₉ ends, before relaxing and in one cell of its face, in O₂, Bi₂ at 1.3 Å, O₂ at 2.3 Å (the cut goes through a plane of O₄, and leaves it partly filled, with O₂)", "AlInP₂'s indices are on its ordered cell's axes, and its (001) is the (100) face of its parent zincblende"], "other_endings": [], "bonding": "shortest distance across 2.15 Å (O–In, the film's atom first); contacts within 1.17 times their covalent radii and 0.7 Å of both atoms' shortest: O–In 6.3 per nm² at 2.15–2.19 Å, Bi–P 3.1 per nm² at 2.70 Å", "structure": {"cell_A": [[4.0, 4.0, 0.0], [-4.0, 4.0, 0.0], [0.0, 0.0, 60.48]], "symbols": "In P P Al Al P P In In P P Al Al P P In In P P Al Al P P In In P P Al Al P P In O O Bi Bi O O Ta Ta O O O O Sr Sr O O O O O O Ta Ta O O Bi Bi O O O O Bi Bi O O Ta Ta O O O O Sr Sr O O O O Ta Ta O O O O Bi Bi O O", "substrate_atoms": 32, "positions_from_the_learned_potential_A": [[-0.0, 0.01, 6.69], [-0.0, 5.65, 6.99], [-0.0, 2.36, 6.99], [2.0, 2.0, 8.35], [2.0, 6.0, 8.35], [2.02, 4.0, 9.67], [-2.02, 4.0, 9.67], [0.0, 0.0, 11.21], [0.0, 4.0, 11.21], [-0.0, 6.0, 12.76], [0.0, 2.0, 12.76], [2.0, 2.0, 14.06], [2.0, 6.0, 14.06], [2.0, 4.0, 15.35], [-2.0, 4.0, 15.35], [0.0, 0.0, 16.9], [0.0, 4.0, 16.9], [-0.0, 6.0, 18.45], [0.0, 2.0, 18.45], [2.0, 2.0, 19.75], [2.0, 6.0, 19.75], [2.0, 4.0, 21.04], [-2.0, 4.0, 21.04], [0.01, 0.01, 22.62], [-0.01, 3.99, 22.57], [0.0, 5.96, 24.11], [0.01, 2.04, 24.15], [2.04, 2.09, 25.44], [1.98, 5.91, 25.43], [2.35, 4.02, 26.82], [-2.17, 3.99, 26.63], [0.08, 3.77, 27.68], [0.28, 5.77, 53.79], [1.88, 3.37, 53.79], [1.86, 5.08, 52.67], [-1.42, 5.8, 52.67], [-0.4, 7.25, 51.41], [0.4, 4.06, 51.41], [0.06, 7.57, 49.6], [0.09, 3.59, 49.6], [-0.03, 1.64, 49.65], [-1.99, 3.68, 49.64], [0.06, 5.65, 49.18], [2.0, 3.59, 49.19], [-1.92, 5.56, 47.57], [2.1, 5.58, 47.57], [-0.18, 3.51, 47.57], [0.13, 7.84, 47.57], [2.0, 3.55, 45.87], [0.09, 5.65, 45.88], [-1.99, 3.73, 45.53], [-0.08, 1.64, 45.51], [0.08, 3.58, 45.52], [0.08, 7.57, 45.52], [0.18, 3.96, 43.68], [-0.28, 7.46, 43.68], [-1.48, 5.46, 42.71], [2.24, 5.19, 42.69], [-1.74, 3.55, 41.52], [0.13, 1.42, 41.52], [2.13, 3.42, 41.44], [0.27, 5.55, 41.44], [0.24, 3.19, 40.27], [0.51, 7.46, 40.25], [-2.28, 5.46, 39.28], [-1.82, 1.96, 39.28], [-1.92, 5.58, 37.44], [2.08, 5.58, 37.44], [1.92, 3.64, 37.45], [0.01, 5.72, 37.43], [-1.91, 3.65, 37.08], [-0.0, 1.55, 37.09], [0.08, 7.56, 35.39], [0.1, 3.58, 35.39], [1.82, 5.51, 35.39], [-1.87, 5.84, 35.39], [-0.0, 1.62, 33.76], [-1.94, 3.64, 33.71], [2.08, 5.56, 33.36], [-1.93, 5.54, 33.36], [0.02, 5.62, 33.31], [1.99, 3.64, 33.35], [-1.61, 1.95, 31.5], [-2.43, 5.47, 31.56], [-3.0, 4.16, 29.21], [0.09, 3.18, 31.04], [0.42, 2.18, 29.14], [-0.89, 4.45, 29.47]], "relaxed_positions_A": [[-0.0, 0.01, 6.69], [-0.0, 5.65, 6.99], [-0.0, 2.36, 6.99], [2.0, 2.0, 8.35], [2.0, 6.0, 8.35], [2.02, 4.0, 9.67], [-2.02, 4.0, 9.67], [0.0, 0.0, 11.21], [0.0, 4.0, 11.21], [0.0, 6.0, 12.76], [0.0, 2.0, 12.76], [2.0, 2.0, 14.06], [2.0, 6.0, 14.06], [2.0, 4.0, 15.35], [-2.0, 4.0, 15.35], [0.0, 0.0, 16.9], [0.0, 4.0, 16.9], [0.0, 6.0, 18.45], [0.0, 2.0, 18.45], [2.0, 2.0, 19.75], [2.0, 6.0, 19.75], [2.0, 4.0, 21.04], [-2.0, 4.0, 21.04], [0.01, 0.01, 22.61], [-0.01, 3.99, 22.57], [-0.0, 5.97, 24.12], [0.01, 2.03, 24.16], [2.03, 2.1, 25.45], [1.98, 5.9, 25.43], [2.36, 4.03, 26.85], [-2.16, 3.99, 26.63], [0.08, 3.78, 27.7], [0.29, 5.76, 53.81], [1.89, 3.37, 53.81], [1.86, 5.07, 52.69], [-1.41, 5.8, 52.69], [-0.39, 7.25, 51.43], [0.4, 4.06, 51.43], [0.07, 7.57, 49.62], [0.1, 3.59, 49.62], [-0.02, 1.64, 49.67], [-1.98, 3.67, 49.66], [0.07, 5.65, 49.2], [2.01, 3.58, 49.21], [-1.92, 5.56, 47.59], [2.1, 5.57, 47.59], [-0.17, 3.51, 47.59], [0.13, 7.84, 47.59], [2.01, 3.55, 45.89], [0.09, 5.65, 45.9], [-1.98, 3.72, 45.55], [-0.08, 1.64, 45.53], [0.09, 3.58, 45.54], [0.09, 7.57, 45.54], [0.19, 3.96, 43.7], [-0.28, 7.45, 43.7], [-1.48, 5.46, 42.73], [2.24, 5.19, 42.71], [-1.73, 3.55, 41.54], [0.13, 1.42, 41.54], [2.13, 3.42, 41.47], [0.27, 5.54, 41.46], [0.25, 3.19, 40.29], [0.52, 7.46, 40.28], [-2.28, 5.45, 39.3], [-1.81, 1.95, 39.3], [-1.91, 5.57, 37.46], [2.09, 5.58, 37.47], [1.92, 3.64, 37.47], [0.02, 5.72, 37.46], [-1.91, 3.65, 37.1], [0.01, 1.55, 37.11], [0.08, 7.56, 35.41], [0.1, 3.57, 35.41], [1.83, 5.51, 35.41], [-1.87, 5.84, 35.41], [0.0, 1.6, 33.79], [-1.93, 3.63, 33.74], [2.08, 5.57, 33.37], [-1.93, 5.54, 33.36], [0.03, 5.63, 33.34], [1.98, 3.63, 33.37], [-1.59, 1.96, 31.52], [-2.43, 5.45, 31.58], [-3.0, 4.14, 29.19], [0.1, 3.18, 31.01], [0.4, 2.16, 29.14], [-0.9, 4.46, 29.48]], "largest_force_eV_per_A": 0.012}, "notes_on_the_results": {"known_limit": "Our DFT code often warns that a k-mesh, which is shifted off Γ, lacks the crystal's symmetry. For 107 bulk crystals with that warning, the HSE06 gaps were within 0.1 eV of VASP's. Its effect on the slabs is untested. ", "warnings": ["AlInP₂'s bare levels, and so the dipole, are those of its partly filled plane, and may be far from a real surface's. So may the line-up, where the crystals hardly bond.", "SrBi₂Ta₂O₉'s bare levels, and so the dipole, are those of its partly filled plane, and may be far from a real surface's. So may the line-up, where the crystals hardly bond.", "The joined cell has rearranged, moving an atom of Bi in SrBi₂Ta₂O₉ by 1.6 Å, and another search could end elsewhere."]}, "run_times": ["structure search with the learned potential PET-MAD and D3 (88 atoms): 274 s on 16 vCPUs (AMD EPYC).", "r²SCAN+rVV10 potentials and edges of a bulk crystal in our DFT code, 2 runs (4 to 28 atoms): 5 to 16 s each on 16 vCPUs (AMD EPYC).", "HSE06 band edges of a bulk crystal in our DFT code (4 atoms): 7 s on 16 vCPUs (AMD EPYC).", "HSE06 band edges of a bulk crystal in our DFT code (28 atoms): 33 s on 60 vCPUs (AMD EPYC).", "r²SCAN+rVV10 relaxation of a slab in our DFT code, 3 runs (32 to 88 atoms): 39 to 249 s each on 16 vCPUs (AMD EPYC).", "r²SCAN+rVV10 single point of a slab in our DFT code, 3 runs (32 to 88 atoms): 11 to 77 s each on 16 vCPUs (AMD EPYC, Intel Xeon)."]}